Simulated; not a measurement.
{"material": "Cmcm Fe₃Al₂Si₄(001) on P-3m1 HfS₂(0001)", "family": "metals on semiconductors and insulators", "design": {"substrate": "HfS2", "film": "Fe3Al2Si4", "fit": 1}, "method": "One abrupt interface between two stoichiometric slabs in vacuum, at 0 K, with the film strained to the substrate. Indices are on the axes of each space group's standard setting. Each crystal was relaxed beforehand in r²SCAN+rVV10 in VASP. The learned potential PET-MAD ranked its faces and endings, and with D3 chose the arrangement, and but for magnetic metals and some other magnets set the film's thinning and inner displacements and each slab's far face, which DFT holds as they are. r²SCAN+rVV10 in our DFT code (PAW, 480 eV, dipole correction) relaxed up to 6 Å on each side of the interface, and the same atoms of each slab alone, for up to three pairs of endings. The values are those of the pair with the highest work of separation less the cost of its two cuts, which is the potential's less what the bare slabs gain in DFT. Band edges are those of the unstrained bulk crystals in HSE06, plus any spin–orbit shift from r²SCAN in VASP, lined up by the atoms' potentials in each slab's middle, and followed to the interface along any field there.", "check_against_measurements": {"summary": "The barriers were compared with published measurements on 249 pairs, whatever face was measured and with a pair's two barriers related by its measured gap, and were 0.45 eV off for electrons and 0.53 for holes (root mean square), with the largest misses on wide gaps. Their differences between two substrates under one metal beat predicting none, though for electrons only narrowly without the gaps of over 5 eV, but those between two metals on one substrate didn't: they were 0.44 eV off against 0.38, though 70% of those measured at 0.2 eV or more had the right sign. The works were compared with those of 62 pairs, mostly from liquid drops on ceramics or glass and then raised by 28% (the median by which the solid metals' calculated surface energies exceed their liquids' measured surface tensions), and were 0.76 J/m² too high on average, most of all on nitrides, SiC and diamond, and their differences were worse than predicting none (1.04 against 0.54 J/m²). The dipole is unchecked. Where two metals' barriers were calculated to differ by 0.65 eV or more, the measured difference was typically a third of that, so a ranking of metals is the calculation's, and may not hold in real contacts. The 25 electron barriers that were calculated at 0.6 eV or less, with 1.5 eV or more for holes, were 0.5 eV too low on average. About a fifth of the library was added after this comparison: most of its magnets, ordered alloys and semimetals, every crystal of over 24 atoms, and those with Pr, Nd or a noble gas. Eleven electron barriers with those metals, seven of them Cr's, were then 0.77 eV off, or 0.43 without Cr on BN, which was 2.2 eV too low. Three more were stopped unfinished.", "properties": {"electron barrier": {"bar": "missed, with an error in a change of substrate of 0.63 eV, against a bar of 0.40 and 1.31 for predicting no change", "least_change_taken_as_resolved": "0.65 eV"}, "hole barrier": {"bar": "missed, with an error in a change of substrate of 0.80 eV, against a bar of 0.40 and 1.71 for predicting no change", "least_change_taken_as_resolved": "0.8 eV"}}, "failed": {"a barrier's change between two metals on one substrate": "an error of 0.44 eV, against a bar of 0.40 and 0.38 for predicting no change", "work of separation": "an error in a change of 1.04 J/m², against a bar of 0.45 and 0.54 for predicting no change"}}, "known_limit": "Against measurements of liquid metals on crystals with a gap, this method's works of separation did worse than predicting no change. They are those of ideal, clean faces, and can be many times the measured ones, above all on diamond, SiC and nitrides.", "warnings": ["Nothing tests how far the two crystals would react in time, or whether this interface could be grown. Other faces, endings or oxygen contents can give very different values."], "caution": "Some of these results are doubtful; see the notes after them.", "substrate": {"formula": "HfS2", "space_group": "P-3m1", "lattice_lengths_A": [3.63, 3.63, 5.885], "face": "(0001)", "cells_in_the_ending": 1, "outer_planes_before_relaxing": "S, Hf at 1.4 Å, S at 2.9 Å", "on_the_relaxed_bare_face": "each element's outermost atom lies at a depth of 0.0 Å for S and 1.4 Å for Hf", "hse06_gap_eV": 1.85, "r2scan_rvv10_gap_without_spin_orbit_coupling_eV": 1.33, "spin_orbit_coupling_included": true, "bare_ionisation_energy_eV": 6.81, "bare_electron_affinity_eV": 4.96}, "film": {"formula": "Fe3Al2Si4", "space_group": "Cmcm", "lattice_lengths_A": [3.621, 12.104, 9.961], "face": "(001)", "cells_in_the_ending": 1, "outer_planes_before_relaxing": "FeAl, FeSi₂ at 1.4 Å, FeAl at 2.7 Å", "on_the_relaxed_bare_face": "each element's outermost atom lies at a depth of 0.0 Å for Al, 0.3 Å for Fe and 1.1 Å for Si", "note": "The lattice lengths are the unstrained crystal's, and the bare levels the strained film's.", "bare_work_function_eV": 4.01}, "fit": "2 cells of Fe₃Al₂Si₄(001) on 4 of HfS₂(0001), with [100] along [11-20], in 45.6 Å² and 102 atoms; the film is strained by +3.9% and +0.2% in the plane and −0.7% along its normal", "values": {"electron_barrier_eV": 0.23, "hole_barrier_eV": 1.61, "work_of_separation_J_per_m2": 1.33, "shortest_distance_across_A": 2.27, "interface_dipole_eV": -1.19}, "standard_errors": {"electron_barrier_eV": 0.2, "hole_barrier_eV": 0.2, "interface_dipole_eV": 0.2}, "definitions": {"electron_barrier_eV": "The substrate's conduction edge less the Fermi level.", "hole_barrier_eV": "The Fermi level less the substrate's valence edge.", "work_of_separation_J_per_m2": "The energy to part the interface into two relaxed slabs, with the film still strained.", "shortest_distance_across_A": "The shortest distance between an atom of the substrate and one of the film.", "interface_dipole_eV": "How far joining raises the film's levels against the substrate's, from where a common vacuum level puts them.", "standard_errors": "Rough allowances for tied endings, a field in a slab, charge in r²SCAN's bands or a semimetal's gap on the k-mesh. They aren't statistical, and leave out the method's own error."}, "search": ["the learned potential PET-MAD, with D3's dispersion, relaxed 48 placings of 3 pairs of endings, and has a work of separation of 1.52 J/m² for this one", "HfS₂ ends, before relaxing and in one cell of its face, in S, Hf at 1.4 Å, S at 2.9 Å", "Fe₃Al₂Si₄ ends, before relaxing and in one cell of its face, in FeAl, FeSi₂ at 1.4 Å, FeAl at 2.7 Å"], "other_endings": ["in the same DFT with Fe₃Al₂Si₄ ending in Si₂, FeAl at 1.3 Å, FeSi₂ at 2.6 Å, which ranks 0.89 J/m² behind: electron barrier 0.25 eV, hole barrier 1.60 eV, dipole −0.51 eV and work of separation 0.44 J/m², with a bare work function of 4.70 eV for Fe₃Al₂Si₄ and Si–S nearest across (its joined cell's furthest atom, of Si, moved 0.57 Å; less sure, for charge in r²SCAN's own bands)", "in the same DFT with Fe₃Al₂Si₄ ending in Si, FeAl at 1.0 Å, FeSi₂ at 2.4 Å (the cut goes through a plane of Si₂, and leaves it partly filled, with Si), which ranks 1.03 J/m² behind: electron barrier 0.25 eV, hole barrier 1.60 eV, dipole +0.03 eV and work of separation 0.36 J/m², with a bare work function of 5.24 eV for Fe₃Al₂Si₄ and Si–S nearest across (its joined cell's furthest atom, of S, moved 0.74 Å; less sure, for charge in r²SCAN's own bands)"], "bonding": "shortest distance across 2.27 Å (Fe–S, the film's atom first); contacts within 1.17 times their covalent radii and 0.7 Å of both atoms' shortest: Fe–S 4.4 per nm² at 2.27 Å, Al–S 4.4 per nm² at 2.36 Å", "structure": {"cell_A": [[3.63, 0.0, 0.0], [0.0, 12.574, 0.0], [0.0, 0.0, 50.4]], "symbols": "S Hf S S Hf S S Hf S S Hf S S Hf S S Hf S S Hf S S Hf S S Hf S S Hf S S Hf S S Hf S S Hf S S Hf S S Hf S S Hf S Si Si Al Fe Fe Si Si Fe Al Si Si Al Fe Fe Si Si Fe Al Si Si Al Fe Fe Si Si Fe Al Si Si Al Fe Fe Si Si Fe Al Si Si Al Fe Fe Si Si Fe Al Si Si Al Fe Fe Si Si Fe Al", "substrate_atoms": 48, "positions_from_the_learned_potential_A": [[1.81, 1.04, 7.15], [3.62, 12.56, 8.58], [3.63, 2.09, 10.02], [1.81, 1.05, 13.03], [0.0, 0.0, 14.46], [-0.0, 2.1, 15.9], [1.81, 1.05, 18.91], [0.0, 0.0, 20.35], [-0.0, 2.1, 21.79], [1.82, 1.07, 24.68], [3.62, 0.03, 26.05], [0.12, 2.05, 27.69], [3.63, 4.18, 7.15], [1.81, 3.13, 8.58], [1.81, 5.23, 10.02], [3.63, 4.19, 13.03], [1.81, 3.14, 14.46], [1.81, 5.24, 15.9], [3.63, 4.19, 18.91], [1.81, 3.14, 20.35], [1.81, 5.24, 21.79], [0.09, 4.16, 24.75], [1.92, 3.11, 26.18], [1.86, 5.26, 27.56], [1.81, 7.33, 7.15], [3.62, 6.27, 8.58], [3.63, 8.38, 10.02], [1.81, 7.33, 13.03], [3.63, 6.29, 14.46], [-0.0, 8.38, 15.9], [1.81, 7.33, 18.91], [3.63, 6.29, 20.35], [-0.0, 8.38, 21.79], [1.81, 7.37, 24.68], [0.01, 6.31, 26.05], [3.51, 8.33, 27.69], [3.63, 10.47, 7.15], [1.81, 9.42, 8.58], [1.81, 11.52, 10.02], [3.63, 10.48, 13.03], [1.81, 9.43, 14.46], [1.81, 11.53, 15.9], [3.63, 10.48, 18.91], [1.81, 9.43, 20.35], [1.81, 11.53, 21.79], [3.54, 10.45, 24.76], [1.71, 9.39, 26.19], [1.77, 11.55, 27.57], [0.89, 8.48, 43.25], [2.71, 10.55, 43.21], [0.89, 12.23, 42.38], [2.71, 8.52, 42.05], [2.71, 11.09, 40.86], [0.9, 9.7, 40.87], [0.89, 7.23, 40.86], [2.71, 8.52, 39.64], [0.89, 12.19, 39.49], [2.71, 10.64, 38.55], [0.9, 8.92, 38.26], [2.71, 7.37, 37.34], [0.9, 11.04, 37.19], [0.89, 8.45, 35.95], [2.71, 9.93, 35.95], [2.71, 12.33, 35.95], [0.91, 11.03, 34.74], [2.71, 7.38, 34.56], [0.9, 8.92, 33.63], [2.73, 10.63, 33.33], [0.91, 12.2, 32.44], [2.71, 8.52, 32.28], [2.76, 11.07, 31.1], [0.96, 9.64, 30.81], [0.92, 7.19, 30.92], [2.85, 8.38, 29.83], [0.91, 12.11, 29.7], [2.7, 2.2, 43.25], [0.89, 4.26, 43.21], [2.71, 5.95, 42.38], [0.89, 2.23, 42.05], [0.89, 4.8, 40.86], [2.71, 3.42, 40.87], [2.71, 0.94, 40.86], [0.9, 2.23, 39.64], [2.71, 5.9, 39.49], [0.9, 4.35, 38.55], [2.71, 2.63, 38.26], [0.9, 1.08, 37.34], [2.71, 4.76, 37.19], [2.71, 2.16, 35.95], [0.89, 3.64, 35.95], [0.9, 6.04, 35.95], [2.7, 4.74, 34.74], [0.89, 1.09, 34.56], [2.71, 2.63, 33.63], [0.88, 4.34, 33.33], [2.7, 5.91, 32.44], [0.89, 2.24, 32.28], [0.85, 4.78, 31.1], [2.65, 3.36, 30.81], [2.69, 0.9, 30.92], [0.77, 2.09, 29.84], [2.69, 5.83, 29.7]], "relaxed_positions_A": [[1.81, 1.04, 7.15], [3.62, 12.56, 8.58], [3.63, 2.09, 10.02], [1.81, 1.05, 13.03], [0.0, 0.0, 14.46], [0.0, 2.1, 15.9], [1.81, 1.05, 18.91], [0.0, 0.0, 20.35], [0.0, 2.1, 21.79], [1.82, 1.09, 24.69], [3.61, 0.03, 26.06], [0.1, 2.05, 27.71], [3.63, 4.18, 7.15], [1.81, 3.13, 8.58], [1.81, 5.23, 10.02], [3.63, 4.19, 13.03], [1.81, 3.14, 14.46], [1.81, 5.24, 15.9], [3.63, 4.19, 18.91], [1.81, 3.14, 20.35], [1.81, 5.24, 21.79], [0.07, 4.17, 24.76], [1.87, 3.12, 26.21], [1.86, 5.27, 27.58], [1.81, 7.33, 7.15], [3.62, 6.27, 8.58], [3.63, 8.38, 10.02], [1.81, 7.33, 13.03], [3.63, 6.29, 14.46], [0.0, 8.38, 15.9], [1.81, 7.33, 18.91], [3.63, 6.29, 20.35], [0.0, 8.38, 21.79], [1.81, 7.38, 24.69], [0.01, 6.32, 26.06], [3.53, 8.33, 27.71], [3.63, 10.47, 7.15], [1.81, 9.42, 8.58], [1.81, 11.52, 10.02], [3.63, 10.48, 13.03], [1.81, 9.43, 14.46], [1.81, 11.53, 15.9], [3.63, 10.48, 18.91], [1.81, 9.43, 20.35], [1.81, 11.53, 21.79], [3.56, 10.46, 24.77], [1.75, 9.4, 26.22], [1.76, 11.56, 27.58], [0.9, 8.5, 43.31], [2.71, 10.57, 43.26], [0.9, 12.25, 42.43], [2.71, 8.54, 42.11], [2.72, 11.11, 40.92], [0.9, 9.72, 40.93], [0.9, 7.24, 40.91], [2.72, 8.54, 39.69], [0.9, 12.2, 39.54], [2.72, 10.66, 38.61], [0.9, 8.94, 38.32], [2.72, 7.38, 37.39], [0.9, 11.06, 37.24], [0.9, 8.47, 36.01], [2.71, 9.94, 36.0], [2.72, 12.35, 36.01], [0.91, 11.02, 34.8], [2.72, 7.37, 34.58], [0.91, 8.94, 33.64], [2.73, 10.62, 33.35], [0.92, 12.19, 32.46], [2.72, 8.52, 32.3], [2.76, 11.05, 31.13], [0.95, 9.62, 30.83], [0.93, 7.16, 30.92], [2.81, 8.36, 29.87], [0.93, 12.1, 29.72], [2.71, 2.21, 43.31], [0.9, 4.28, 43.26], [2.72, 5.96, 42.43], [0.9, 2.25, 42.11], [0.9, 4.82, 40.92], [2.72, 3.43, 40.93], [2.71, 0.95, 40.91], [0.9, 2.25, 39.69], [2.72, 5.92, 39.54], [0.9, 4.37, 38.61], [2.72, 2.65, 38.32], [0.9, 1.1, 37.39], [2.72, 4.77, 37.24], [2.71, 2.18, 36.01], [0.9, 3.66, 36.0], [0.9, 6.06, 36.01], [2.71, 4.74, 34.8], [0.9, 1.08, 34.58], [2.71, 2.65, 33.64], [0.89, 4.33, 33.35], [2.7, 5.9, 32.46], [0.9, 2.23, 32.3], [0.86, 4.76, 31.13], [2.66, 3.34, 30.83], [2.69, 0.88, 30.93], [0.8, 2.07, 29.87], [2.69, 5.81, 29.72]], "largest_force_eV_per_A": 0.044}, "notes_on_the_results": {"warnings": ["The Fermi level has reached r²SCAN's own conduction band, whose carriers hold it back, so the barriers are less sure. The edges are read just behind the relaxed atoms."]}, "run_times": ["structure search with the learned potential PET-MAD and D3 (102 atoms): 236 s on 16 vCPUs (AMD EPYC).", "r²SCAN+rVV10 potentials and edges of a bulk crystal in our DFT code (3 atoms): 5 s on 16 vCPUs (AMD EPYC).", "HSE06 band edges of a bulk crystal in our DFT code (3 atoms): 8 s on 16 vCPUs (AMD EPYC).", "r²SCAN+rVV10 relaxation of a slab in our DFT code, 7 runs (48 to 102 atoms): 21 to 917 s each on 16 vCPUs (AMD EPYC).", "r²SCAN+rVV10 single point of a slab in our DFT code, 7 runs (48 to 102 atoms): 41 to 679 s each on 16 vCPUs (AMD EPYC, Intel Xeon)."]}